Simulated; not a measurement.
{"material": "Fm-3m Cu(100) on Pa-3 MgSe₂(100)", "family": "metals on semiconductors and insulators", "design": {"substrate": "MgSe2", "film": "Cu", "fit": 1}, "method": "One abrupt interface between two stoichiometric slabs in vacuum, at 0 K, with the film strained to the substrate. Indices are on the axes of each space group's standard setting. Each crystal was relaxed beforehand in r²SCAN+rVV10 in VASP. The learned potential PET-MAD ranked its faces and endings, and with D3 chose the arrangement, and but for magnetic metals and some other magnets set the film's thinning and inner displacements and each slab's far face, which DFT holds as they are. r²SCAN+rVV10 in our DFT code (PAW, 480 eV, dipole correction) relaxed up to 6 Å on each side of the interface, and the same atoms of each slab alone, for up to three pairs of endings. The values are those of the pair with the highest work of separation less the cost of its two cuts, which is the potential's less what the bare slabs gain in DFT. Band edges are those of the unstrained bulk crystals in HSE06, plus any spin–orbit shift from r²SCAN in VASP, lined up by the atoms' potentials in each slab's middle, and followed to the interface along any field there.", "check_against_measurements": {"summary": "The barriers were compared with published measurements on 249 pairs, whatever face was measured and with a pair's two barriers related by its measured gap, and were 0.45 eV off for electrons and 0.53 for holes (root mean square), with the largest misses on wide gaps. Their differences between two substrates under one metal beat predicting none, though for electrons only narrowly without the gaps of over 5 eV, but those between two metals on one substrate didn't: they were 0.44 eV off against 0.38, though 70% of those measured at 0.2 eV or more had the right sign. The works were compared with those of 62 pairs, mostly from liquid drops on ceramics or glass and then raised by 28% (the median by which the solid metals' calculated surface energies exceed their liquids' measured surface tensions), and were 0.76 J/m² too high on average, most of all on nitrides, SiC and diamond, and their differences were worse than predicting none (1.04 against 0.54 J/m²). The dipole is unchecked. Where two metals' barriers were calculated to differ by 0.65 eV or more, the measured difference was typically a third of that, so a ranking of metals is the calculation's, and may not hold in real contacts. The 25 electron barriers that were calculated at 0.6 eV or less, with 1.5 eV or more for holes, were 0.5 eV too low on average. About a fifth of the library was added after this comparison: most of its magnets, ordered alloys and semimetals, every crystal of over 24 atoms, and those with Pr, Nd or a noble gas. Eleven electron barriers with those metals, seven of them Cr's, were then 0.77 eV off, or 0.43 without Cr on BN, which was 2.2 eV too low. Three more were stopped unfinished.", "properties": {"electron barrier": {"bar": "missed, with an error in a change of substrate of 0.63 eV, against a bar of 0.40 and 1.31 for predicting no change", "least_change_taken_as_resolved": "0.65 eV"}, "hole barrier": {"bar": "missed, with an error in a change of substrate of 0.80 eV, against a bar of 0.40 and 1.71 for predicting no change", "least_change_taken_as_resolved": "0.8 eV"}}, "failed": {"a barrier's change between two metals on one substrate": "an error of 0.44 eV, against a bar of 0.40 and 0.38 for predicting no change", "work of separation": "an error in a change of 1.04 J/m², against a bar of 0.45 and 0.54 for predicting no change"}}, "warnings": ["Nothing tests how far the two crystals would react in time, or whether this interface could be grown. Other faces, endings or oxygen contents can give very different values."], "caution": "Some of these results are doubtful; see the notes after them.", "substrate": {"formula": "MgSe2", "space_group": "Pa-3", "lattice_lengths_A": [6.441, 6.441, 6.441], "face": "(100)", "cells_in_the_ending": 1, "outer_planes_before_relaxing": "Se₂, Mg₂ at 0.7 Å, Se₂ at 1.4 Å", "on_the_relaxed_bare_face": "each element's outermost atom lies at a depth of 0.0 Å for Se and 0.9 Å for Mg", "hse06_gap_eV": 2.67, "r2scan_rvv10_gap_without_spin_orbit_coupling_eV": 2.09, "spin_orbit_coupling_included": true, "bare_ionisation_energy_eV": 5.95, "bare_electron_affinity_eV": 3.29}, "film": {"formula": "Cu", "space_group": "Fm-3m", "lattice_lengths_A": [3.569, 3.569, 3.569], "face": "(100)", "cells_in_the_ending": 1, "outer_planes_before_relaxing": "Cu, Cu at 1.8 Å", "note": "The lattice lengths are the unstrained crystal's, and the bare levels the strained film's.", "bare_work_function_eV": 4.58}, "fit": "13 cells of Cu(100) on 2 of MgSe₂(100), with [05-1] along [011], in 83.0 Å² and 163 atoms; the film is strained by +0.1% and +0.1% in the plane and −0.1% along its normal", "values": {"electron_barrier_eV": 1.37, "hole_barrier_eV": 1.29, "work_of_separation_J_per_m2": 1.5, "shortest_distance_across_A": 2.33, "interface_dipole_eV": -0.08}, "standard_errors": {}, "definitions": {"electron_barrier_eV": "The substrate's conduction edge less the Fermi level.", "hole_barrier_eV": "The Fermi level less the substrate's valence edge.", "work_of_separation_J_per_m2": "The energy to part the interface into two relaxed slabs, with the film still strained.", "shortest_distance_across_A": "The shortest distance between an atom of the substrate and one of the film.", "interface_dipole_eV": "How far joining raises the film's levels against the substrate's, from where a common vacuum level puts them."}, "search": ["the learned potential PET-MAD, with D3's dispersion, relaxed 32 placings, and has a work of separation of 1.63 J/m² for this one", "MgSe₂ ends, before relaxing and in one cell of its face, in Se₂, Mg₂ at 0.7 Å, Se₂ at 1.4 Å"], "other_endings": [], "bonding": "shortest distance across 2.33 Å (Cu–Se, the film's atom first); contacts within 1.17 times their covalent radii and 0.7 Å of both atoms' shortest: Cu–Se 20.5 per nm² at 2.33–2.83 Å", "structure": {"cell_A": [[6.441, 6.441, 0.0], [-6.441, 6.441, 0.0], [0.0, 0.0, 44.8]], "symbols": "Se Se Mg Mg Se Se Se Se Mg Mg Se Se Se Se Mg Mg Se Se Se Se Mg Mg Se Se Se Se Mg Mg Se Se Se Se Mg Mg Se Se Se Se Mg Mg Se Se Se Se Mg Mg Se Se Se Se Mg Mg Se Se Se Se Mg Mg Se Se Se Se Mg Mg Se Se Se Se Mg Mg Se Se Cu Cu Cu Cu Cu Cu Cu Cu Cu Cu Cu Cu Cu Cu Cu Cu Cu Cu Cu Cu Cu Cu Cu Cu Cu Cu Cu Cu Cu Cu Cu Cu Cu Cu Cu Cu Cu Cu Cu Cu Cu Cu Cu Cu Cu Cu Cu Cu Cu Cu Cu Cu Cu Cu Cu Cu Cu Cu Cu Cu Cu Cu Cu Cu Cu Cu Cu Cu Cu Cu Cu Cu Cu Cu Cu Cu Cu Cu Cu Cu Cu Cu Cu Cu Cu Cu Cu Cu Cu Cu Cu", "substrate_atoms": 72, "positions_from_the_learned_potential_A": [[3.93, 4.03, 7.16], [-0.71, 7.25, 7.17], [-0.12, 3.25, 8.09], [-3.1, 6.47, 8.09], [2.53, 2.61, 8.48], [0.69, 5.83, 8.49], [3.93, 5.73, 10.52], [-0.71, 8.95, 10.52], [-6.41, 6.42, 11.11], [3.18, 3.2, 11.11], [-3.91, 7.13, 11.84], [0.69, 3.91, 11.84], [3.91, 3.91, 13.69], [-0.69, 7.13, 13.69], [0.0, 3.22, 14.37], [-3.22, 6.44, 14.37], [2.53, 2.53, 15.06], [0.69, 5.76, 15.06], [3.91, 5.76, 16.91], [-0.69, 8.98, 16.91], [0.0, 0.0, 17.59], [3.22, 3.22, 17.59], [-3.91, 7.13, 18.28], [0.69, 3.91, 18.28], [-2.52, 10.31, 20.11], [-0.73, 7.18, 20.13], [-0.05, 3.17, 20.8], [-3.21, 6.47, 20.85], [2.48, 2.52, 21.43], [0.68, 5.83, 21.48], [3.38, 5.66, 23.39], [-1.53, 7.76, 24.51], [5.83, 6.41, 23.81], [2.28, 3.3, 23.98], [-4.98, 7.24, 25.54], [0.59, 5.06, 25.5], [-2.51, 4.03, 7.16], [-0.71, 0.81, 7.17], [-0.12, 9.69, 8.09], [3.34, 6.47, 8.09], [2.53, 9.05, 8.48], [-5.75, 5.83, 8.49], [-2.51, 5.73, 10.52], [-0.71, 2.51, 10.52], [0.03, 6.42, 11.11], [3.18, 9.64, 11.11], [2.53, 7.13, 11.84], [0.69, 10.35, 11.84], [-2.53, 3.91, 13.69], [-0.69, 0.69, 13.69], [-0.0, 9.66, 14.37], [3.22, 6.44, 14.37], [2.53, 8.98, 15.06], [-5.76, 5.76, 15.06], [-2.53, 5.76, 16.91], [-0.69, 2.53, 16.91], [0.0, 6.44, 17.59], [-3.22, 3.22, 17.59], [2.53, 7.13, 18.28], [0.69, 10.35, 18.28], [-2.57, 3.93, 20.13], [5.71, 7.04, 20.11], [0.01, 9.69, 20.67], [3.22, 6.38, 20.86], [2.53, 9.03, 21.6], [0.63, 12.12, 21.54], [-2.78, 5.98, 23.41], [-0.27, 2.48, 23.29], [1.07, 6.95, 23.84], [-2.46, 3.51, 23.72], [2.55, 8.6, 25.42], [-0.57, 10.63, 25.45], [1.44, 7.06, 37.64], [-0.05, 8.05, 35.92], [1.44, 7.06, 34.15], [-0.04, 8.05, 32.4], [1.43, 7.06, 30.64], [-0.06, 8.04, 28.81], [1.46, 6.97, 27.05], [-3.02, 3.6, 37.64], [-4.5, 4.59, 35.92], [-3.02, 3.6, 34.15], [-4.5, 4.59, 32.4], [-3.02, 3.59, 30.64], [-4.5, 4.58, 28.9], [-3.03, 3.63, 27.16], [0.95, 9.54, 37.64], [-0.54, 10.53, 35.92], [0.95, 9.54, 34.15], [-0.54, 10.53, 32.4], [0.94, 9.53, 30.64], [-0.51, 10.51, 28.88], [0.95, 9.54, 27.06], [-1.04, 6.57, 37.64], [-2.52, 7.56, 35.92], [-1.04, 6.57, 34.15], [-2.52, 7.56, 32.4], [-1.04, 6.57, 30.64], [-2.47, 7.56, 28.84], [-1.06, 6.62, 26.85], [-3.51, 6.07, 37.64], [-5.0, 7.06, 35.92], [-3.51, 6.07, 34.15], [-5.0, 7.06, 32.4], [-3.5, 6.08, 30.65], [-5.0, 7.05, 28.94], [-3.51, 6.08, 27.12], [0.45, 12.02, 37.64], [5.4, 6.57, 35.92], [0.45, 12.02, 34.15], [5.41, 6.57, 32.4], [0.44, 12.01, 30.64], [5.38, 6.58, 28.9], [0.46, 12.04, 27.14], [4.41, 5.08, 37.64], [2.93, 6.07, 35.92], [4.41, 5.08, 34.15], [2.93, 6.07, 32.4], [4.42, 5.07, 30.65], [2.96, 6.07, 28.9], [4.41, 5.11, 27.12], [-1.53, 9.05, 37.64], [3.42, 3.59, 35.92], [-1.53, 9.05, 34.15], [3.42, 3.6, 32.4], [-1.51, 9.04, 30.64], [3.46, 3.58, 28.9], [-1.58, 9.03, 27.01], [-4.01, 8.55, 37.64], [0.95, 3.1, 35.92], [-4.01, 8.55, 34.15], [0.95, 3.1, 32.4], [-3.99, 8.54, 30.64], [0.93, 3.11, 28.95], [-4.0, 8.59, 27.21], [-0.05, 1.61, 37.64], [-1.53, 2.6, 35.92], [-0.04, 1.61, 34.15], [-1.53, 2.6, 32.4], [-0.05, 1.61, 30.67], [-1.55, 2.61, 28.91], [-0.08, 1.64, 27.18], [3.92, 7.56, 37.64], [2.43, 8.55, 35.92], [3.92, 7.56, 34.15], [2.43, 8.55, 32.4], [3.9, 7.57, 30.66], [2.38, 8.53, 28.89], [3.95, 7.56, 27.13], [1.94, 4.59, 37.64], [0.45, 5.58, 35.92], [1.94, 4.59, 34.15], [0.45, 5.58, 32.4], [1.94, 4.6, 30.64], [0.43, 5.62, 28.89], [2.03, 4.53, 27.23], [-0.54, 4.09, 37.64], [-2.03, 5.08, 35.92], [-0.54, 4.09, 34.15], [-2.03, 5.08, 32.4], [-0.56, 4.11, 30.64], [-2.06, 5.12, 28.85], [-0.63, 4.06, 27.21]], "relaxed_positions_A": [[3.93, 4.03, 7.16], [-0.71, 7.25, 7.17], [-0.12, 3.25, 8.09], [-3.1, 6.47, 8.09], [2.53, 2.61, 8.48], [0.69, 5.83, 8.49], [3.93, 5.73, 10.52], [-0.71, 8.95, 10.52], [-6.41, 6.42, 11.11], [3.18, 3.2, 11.11], [-3.91, 7.13, 11.84], [0.69, 3.91, 11.84], [3.91, 3.91, 13.69], [-0.69, 7.13, 13.69], [0.0, 3.22, 14.37], [-3.22, 6.44, 14.37], [2.53, 2.53, 15.06], [0.69, 5.76, 15.06], [3.91, 5.76, 16.91], [-0.69, 8.98, 16.91], [0.0, 0.0, 17.59], [3.22, 3.22, 17.59], [-3.91, 7.13, 18.28], [0.69, 3.91, 18.28], [-2.51, 10.33, 20.09], [-0.72, 7.2, 20.13], [-0.05, 3.18, 20.82], [-3.21, 6.47, 20.84], [2.48, 2.53, 21.36], [0.67, 5.84, 21.48], [3.38, 5.68, 23.41], [-1.56, 7.95, 24.35], [5.83, 6.45, 23.83], [2.54, 3.22, 23.93], [-4.97, 7.17, 25.61], [0.49, 5.22, 25.59], [-2.51, 4.03, 7.16], [-0.71, 0.81, 7.17], [-0.12, 9.69, 8.09], [3.34, 6.47, 8.09], [2.53, 9.05, 8.48], [-5.75, 5.83, 8.49], [-2.51, 5.73, 10.52], [-0.71, 2.51, 10.52], [0.03, 6.42, 11.11], [3.18, 9.64, 11.11], [2.53, 7.13, 11.84], [0.69, 10.35, 11.84], [-2.53, 3.91, 13.69], [-0.69, 0.69, 13.69], [0.0, 9.66, 14.37], [3.22, 6.44, 14.37], [2.53, 8.98, 15.06], [-5.76, 5.76, 15.06], [-2.53, 5.76, 16.91], [-0.69, 2.53, 16.91], [0.0, 6.44, 17.59], [-3.22, 3.22, 17.59], [2.53, 7.13, 18.28], [0.69, 10.35, 18.28], [-2.56, 3.94, 20.13], [5.7, 7.06, 20.13], [0.02, 9.68, 20.7], [3.21, 6.38, 20.86], [2.58, 9.06, 21.64], [0.61, 12.14, 21.55], [-2.76, 6.05, 23.39], [-0.19, 2.54, 23.36], [1.06, 6.99, 23.83], [-2.41, 3.58, 23.78], [2.59, 8.6, 25.43], [-0.56, 10.61, 25.46], [1.44, 7.05, 37.71], [-0.05, 8.04, 35.99], [1.44, 7.05, 34.22], [-0.05, 8.04, 32.47], [1.43, 7.05, 30.69], [-0.06, 8.04, 28.86], [1.45, 7.0, 27.09], [-3.02, 3.58, 37.71], [-4.51, 4.57, 35.99], [-3.02, 3.58, 34.22], [-4.51, 4.57, 32.47], [-3.03, 3.57, 30.7], [-4.51, 4.56, 28.94], [-3.03, 3.62, 27.18], [0.94, 9.52, 37.71], [-0.55, 10.52, 35.99], [0.94, 9.53, 34.22], [-0.55, 10.52, 32.47], [0.93, 9.51, 30.69], [-0.52, 10.49, 28.9], [0.95, 9.53, 27.06], [-1.04, 6.55, 37.71], [-2.53, 7.54, 35.99], [-1.04, 6.55, 34.22], [-2.53, 7.54, 32.47], [-1.04, 6.56, 30.69], [-2.47, 7.55, 28.87], [-1.07, 6.54, 27.03], [-3.52, 6.06, 37.71], [-5.01, 7.05, 35.99], [-3.52, 6.06, 34.22], [-5.0, 7.05, 32.47], [-3.51, 6.07, 30.7], [-5.0, 7.04, 28.97], [-3.51, 6.04, 27.16], [0.44, 12.0, 37.71], [5.4, 6.55, 35.99], [0.45, 12.0, 34.22], [5.4, 6.55, 32.47], [0.44, 12.0, 30.68], [5.37, 6.55, 28.92], [0.45, 12.02, 27.18], [4.41, 5.07, 37.71], [2.92, 6.06, 35.99], [4.41, 5.07, 34.22], [2.92, 6.06, 32.47], [4.42, 5.05, 30.7], [2.95, 6.06, 28.91], [4.39, 5.07, 27.11], [-1.54, 9.03, 37.71], [3.42, 3.58, 35.99], [-1.54, 9.03, 34.22], [3.42, 3.58, 32.47], [-1.52, 9.03, 30.69], [3.45, 3.56, 28.91], [-1.57, 8.97, 26.99], [-4.01, 8.53, 37.71], [0.94, 3.08, 35.99], [-4.01, 8.54, 34.22], [0.94, 3.08, 32.47], [-4.0, 8.53, 30.68], [0.94, 3.09, 28.97], [-3.99, 8.59, 27.19], [-0.05, 1.6, 37.71], [-1.54, 2.59, 35.99], [-0.05, 1.6, 34.22], [-1.54, 2.59, 32.47], [-0.06, 1.6, 30.7], [-1.55, 2.58, 28.94], [-0.07, 1.62, 27.21], [3.91, 7.54, 37.71], [2.43, 8.53, 35.99], [3.91, 7.54, 34.22], [2.43, 8.53, 32.47], [3.9, 7.55, 30.7], [2.38, 8.51, 28.91], [3.95, 7.53, 27.14], [1.93, 4.57, 37.71], [0.44, 5.56, 35.99], [1.93, 4.57, 34.22], [0.45, 5.56, 32.47], [1.94, 4.58, 30.69], [0.44, 5.6, 28.93], [2.01, 4.53, 27.21], [-0.55, 4.07, 37.71], [-2.03, 5.07, 35.99], [-0.55, 4.08, 34.22], [-2.03, 5.07, 32.47], [-0.55, 4.09, 30.69], [-2.06, 5.09, 28.91], [-0.63, 4.01, 27.24]], "largest_force_eV_per_A": 0.038}, "notes_on_the_results": {"known_limit": "Against measurements of liquid metals on crystals with a gap, this method's works of separation did worse than predicting no change. They are those of ideal, clean faces, and can be many times the measured ones, above all on diamond, SiC and nitrides. ", "warnings": ["The joined cell has rearranged, moving an atom of Se in MgSe₂ by 1.7 Å, and another search could end elsewhere.", "The crystals have begun to react or mix, and the values include that. These atoms have lost at least half of their shortest bonds to their own crystal, and are bonded to the other: 2 Se of MgSe₂ (from Mg to Cu)."]}, "run_times": ["structure search with the learned potential PET-MAD and D3 (163 atoms): 395 s on 16 vCPUs (Intel Xeon).", "r²SCAN+rVV10 potentials and edges of a bulk crystal in our DFT code (12 atoms): 12 s on 16 vCPUs (Intel Xeon).", "HSE06 band edges of a bulk crystal in our DFT code (12 atoms): 14 s on 16 vCPUs (AMD EPYC).", "r²SCAN+rVV10 relaxation of a slab in our DFT code, 3 runs (72 to 163 atoms): 66 to 546 s each on 16 vCPUs (Intel Xeon).", "r²SCAN+rVV10 single point of a slab in our DFT code, 3 runs (72 to 163 atoms): 113 to 1,343 s each on 16 vCPUs (Intel Xeon)."]}